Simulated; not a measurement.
{"material": "amorphous Si₅₆Mg₃₉Al₅ oxide", "family": "silicate, aluminate and oxynitride glasses", "design": {"Al": 5, "Mg": 39, "Sr": 0, "La": 0, "Y": 0, "Sc": 0, "Ta": 0, "Ti": 0, "nitrogen": 0}, "nominal_atomic_percent": {"Si": 21.66, "Mg": 15.09, "Al": 1.93, "O": 61.31}, "method": "One small cell of this glass, which a learned potential quenched from the melt. r²SCAN in the DFT code relaxed the atoms without spin, in a cell whose volume the potential had set, and HSE06 was run on the result. A gap lies between a cell's highest filled and lowest empty levels at Γ, so tail and defect states count. The formation energy is from the elements' crystals and O₂ and N₂ molecules, with no correction. The quench is many orders of magnitude faster than any real melt's, and the glass has no hydrogen or pores, so a deposited film may be denser or lighter. This composition may crystallise or unmix when it is really melted.", "check_against_measurements": "None of these values has been checked against measurements.", "atoms_in_the_cell": {"Al": 2, "Mg": 12, "O": 49, "Si": 17}, "shows_crystalline_order": false, "formation_energy_ev_per_atom": -2.953, "r2scan_gap_ev": 4.563, "hse06_gap_ev": 5.688, "relaxation": {"converged": true, "steps": 5, "energy_change_ev": -0.079, "largest_force_left_ev_per_angstrom": 0.054}, "structure_from_the_learned_potential": {"cubic_cell_side_angstrom": 10.182, "positions_angstrom": {"Al": [[1.392, 2.636, 4.524], [0.302, 9.239, 8.976]], "Mg": [[3.447, 5.322, 5.026], [1.095, 4.038, 9.441], [4.161, 2.823, 3.381], [9.057, 5.824, 4.743], [6.655, 1.258, 3.177], [4.499, 7.825, 9.998], [8.999, 8.54, 5.868], [6.15, 5.459, 6.445], [3.543, 4.54, 0.668], [8.939, 3.208, 2.462], [6.047, 7.941, 7.787], [7.869, 0.387, 0.773]], "O": [[8.307, 7.586, 4.301], [9.82, 4.846, 3.163], [7.493, 6.171, 7.655], [6.826, 5.941, 2.804], [5.932, 8.415, 3.491], [5.442, 7.309, 5.888], [3.712, 7.086, 3.898], [2.228, 5.949, 6.908], [5.921, 0.818, 1.323], [1.638, 6.493, 2.634], [3.008, 8.574, 1.667], [0.915, 7.712, 8.425], [8.014, 3.899, 8.961], [4.446, 3.031, 1.442], [10.094, 5.328, 8.203], [2.808, 1.661, 4.375], [3.981, 6.34, 1.251], [8.954, 8.987, 9.89], [5.969, 1.098, 7.381], [8.564, 6.284, 10.067], [0.906, 9.922, 2.536], [0.152, 2.097, 3.385], [7.094, 3.215, 3.06], [7.869, 8.078, 1.758], [7.581, 9.205, 7.135], [8.661, 2.286, 0.825], [3.591, 1.008, 6.798], [9.96, 0.003, 4.942], [4.463, 6.587, 8.48], [7.37, 4.857, 5.086], [3.944, 9.394, 4.963], [2.043, 4.213, 3.934], [0.103, 2.538, 8.924], [5.24, 1.44, 4.456], [4.373, 4.696, 6.678], [1.546, 4.282, 1.243], [0.715, 2.295, 6.06], [10.084, 6.876, 6.072], [0.122, 10.095, 7.443], [7.946, 1.149, 8.964], [4.326, 1.565, 9.383], [3.186, 0.878, 1.503], [6.473, 7.948, 9.779], [4.929, 4.493, 3.988], [8.417, 1.447, 6.433], [1.423, 9.857, 10.121], [2.903, 4.528, 9.023], [4.598, 9.271, 8.502], [8.412, 0.425, 2.785]], "Si": [[9.912, 0.502, 3.351], [7.481, 0.604, 7.47], [3.545, 5.438, 7.855], [4.56, 0.626, 8.068], [7.249, 7.498, 3.112], [3.108, 7.108, 2.347], [0.755, 6.536, 7.378], [8.795, 2.52, 9.432], [3.946, 0.822, 5.214], [6.528, 4.586, 3.713], [2.064, 9.903, 1.38], [8.472, 5.432, 8.675], [9.997, 1.014, 6.328], [4.539, 1.524, 0.815], [4.821, 8.092, 4.645], [1.169, 4.938, 2.67], [7.951, 7.772, 0.166]]}}, "structure_relaxed_by_dft": {"cubic_cell_side_angstrom": 10.182, "positions_angstrom": {"Al": [[1.395, 2.623, 4.521], [0.319, 9.241, 8.983]], "Mg": [[3.469, 5.334, 5.031], [1.113, 3.959, 9.4], [4.174, 2.819, 3.381], [9.047, 5.835, 4.756], [6.654, 1.266, 3.178], [4.541, 7.794, 9.963], [9.018, 8.551, 5.873], [6.157, 5.419, 6.476], [3.545, 4.548, 0.662], [8.917, 3.228, 2.444], [6.075, 7.939, 7.756], [7.853, 0.392, 0.764]], "O": [[8.306, 7.595, 4.311], [9.809, 4.855, 3.157], [7.503, 6.177, 7.655], [6.824, 5.941, 2.832], [5.938, 8.42, 3.485], [5.423, 7.269, 5.87], [3.715, 7.078, 3.882], [2.232, 5.941, 6.918], [5.912, 0.828, 1.327], [1.626, 6.492, 2.639], [2.983, 8.589, 1.677], [0.921, 7.7, 8.449], [8.012, 3.905, 8.972], [4.44, 3.036, 1.438], [10.107, 5.3, 8.202], [2.82, 1.657, 4.377], [3.96, 6.355, 1.242], [8.966, 9.0, 9.895], [5.948, 1.111, 7.365], [8.594, 6.296, 10.058], [0.891, 9.949, 2.537], [0.141, 2.115, 3.385], [7.08, 3.226, 3.054], [7.881, 8.071, 1.759], [7.563, 9.23, 7.099], [8.652, 2.281, 0.824], [3.576, 1.001, 6.799], [9.952, 0.042, 4.955], [4.503, 6.538, 8.471], [7.376, 4.845, 5.098], [3.968, 9.397, 4.969], [2.049, 4.202, 3.92], [0.07, 2.487, 8.9], [5.246, 1.452, 4.47], [4.361, 4.66, 6.669], [1.528, 4.271, 1.235], [0.722, 2.324, 6.068], [10.095, 6.874, 6.082], [0.103, 10.09, 7.449], [7.915, 1.138, 8.965], [4.307, 1.551, 9.39], [3.185, 0.893, 1.53], [6.508, 7.97, 9.755], [4.933, 4.489, 3.997], [8.42, 1.492, 6.464], [1.442, 9.89, 10.121], [2.912, 4.503, 9.017], [4.599, 9.263, 8.484], [8.405, 0.435, 2.794]], "Si": [[9.901, 0.523, 3.361], [7.462, 0.621, 7.458], [3.556, 5.412, 7.851], [4.554, 0.621, 8.067], [7.249, 7.492, 3.119], [3.086, 7.124, 2.341], [0.76, 6.525, 7.398], [8.768, 2.507, 9.423], [3.959, 0.821, 5.224], [6.529, 4.583, 3.735], [2.057, 9.925, 1.392], [8.482, 5.432, 8.674], [9.994, 1.048, 6.36], [4.536, 1.533, 0.819], [4.828, 8.082, 4.632], [1.157, 4.935, 2.656], [7.974, 7.775, 0.166]]}}, "run_times": ["a learned potential's quench at 7 K/ps in LAMMPS, 4 melts to a run, 4 runs (398 to 401 atoms): 4,265 to 4,603 s each on 4 vCPUs (AMD EPYC).", "a learned potential's quench of 6 small cells in LAMMPS (80 atoms): 217 s on 4 vCPUs (AMD EPYC).", "r²SCAN relaxation, 6 runs (80 to 83 atoms): 18 to 56 s each on 16 vCPUs (AMD EPYC, Intel Xeon).", "r²SCAN single point, 6 runs (80 to 83 atoms): 8 to 18 s each on 16 vCPUs (Intel Xeon).", "HSE06 single point, 6 runs (80 to 83 atoms): 21 to 42 s each on 16 vCPUs (Intel Xeon)."]}